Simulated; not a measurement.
{"material": "Pm-3m SrHg(100) on Pbca ZnSb(100)", "family": "metals on semiconductors and insulators", "design": {"substrate": "ZnSb", "film": "SrHg", "fit": 1}, "method": "One abrupt interface between two stoichiometric slabs in vacuum, at 0 K, with the film strained to the substrate. Indices are on the axes of each space group's standard setting. Each crystal was relaxed beforehand in r²SCAN+rVV10 in VASP. The learned potential PET-MAD ranked its faces and endings, and with D3 chose the arrangement, and but for magnetic metals and some other magnets set the film's thinning and inner displacements and each slab's far face, which DFT holds as they are. r²SCAN+rVV10 in our DFT code (PAW, 480 eV, dipole correction) relaxed up to 6 Å on each side of the interface, and the same atoms of each slab alone, for up to three pairs of endings. The values are those of the pair with the highest work of separation less the cost of its two cuts, which is the potential's less what the bare slabs gain in DFT. Band edges are those of the unstrained bulk crystals in HSE06, plus any spin–orbit shift, lined up by the atoms' potentials in each slab's middle, and followed to the interface along any field there. The spin–orbit shifts of ZnSb are from r²SCAN in VASP.", "check_against_measurements": {"summary": "The barriers were compared with published measurements on 249 pairs, whatever face was measured and with a pair's two barriers related by its measured gap, and were 0.45 eV off for electrons and 0.53 for holes (root mean square), with the largest misses on wide gaps. Their differences between two substrates under one metal beat predicting none, though for electrons only narrowly without the gaps of over 5 eV, but those between two metals on one substrate didn't: they were 0.44 eV off against 0.38, though 70% of those measured at 0.2 eV or more had the right sign. The works were compared with those of 62 pairs, mostly from liquid drops on ceramics or glass and then raised by 28% (the median by which the solid metals' calculated surface energies exceed their liquids' measured surface tensions), and were 0.76 J/m² too high on average, most of all on nitrides, SiC and diamond, and their differences were worse than predicting none (1.04 against 0.54 J/m²). The dipole is unchecked. Where two metals' barriers were calculated to differ by 0.65 eV or more, the measured difference was typically a third of that, so a ranking of metals is the calculation's, and may not hold in real contacts. The 25 electron barriers that were calculated at 0.6 eV or less, with 1.5 eV or more for holes, were 0.5 eV too low on average. About a fifth of the library was added after this comparison: most of its magnets, ordered alloys and semimetals, every crystal of over 24 atoms, and those with Pr, Nd or a noble gas. Eleven electron barriers with those metals, seven of them Cr's, were then 0.77 eV off, or 0.43 without Cr on BN, which was 2.2 eV too low. Three more were stopped unfinished.", "properties": {"electron barrier": {"bar": "missed, with an error in a change of substrate of 0.63 eV, against a bar of 0.40 and 1.31 for predicting no change", "least_change_taken_as_resolved": "0.65 eV"}, "hole barrier": {"bar": "missed, with an error in a change of substrate of 0.80 eV, against a bar of 0.40 and 1.71 for predicting no change", "least_change_taken_as_resolved": "0.8 eV"}}, "failed": {"a barrier's change between two metals on one substrate": "an error of 0.44 eV, against a bar of 0.40 and 0.38 for predicting no change", "work of separation": "an error in a change of 1.04 J/m², against a bar of 0.45 and 0.54 for predicting no change"}}, "known_limit": "Against measurements of liquid metals on crystals with a gap, this method's works of separation did worse than predicting no change. They are those of ideal, clean faces, and can be many times the measured ones, above all on diamond, SiC and nitrides.", "warnings": ["Nothing tests how far the two crystals would react in time, or whether this interface could be grown. Other faces, endings or oxygen contents can give very different values."], "caution": "Some of these results are doubtful; see the notes after them.", "substrate": {"formula": "ZnSb", "space_group": "Pbca", "lattice_lengths_A": [6.194, 7.691, 8.097], "face": "(100)", "cells_in_the_ending": 1, "outer_planes_before_relaxing": "Sb₂, Zn₂ at 0.6 Å, Zn₂ at 1.1 Å, Sb₂ at 1.8 Å", "on_the_relaxed_bare_face": "each element's outermost atom lies at a depth of 0.0 Å for Sb and 1.3 Å for Zn", "hse06_gap_eV": 0.57, "r2scan_rvv10_gap_without_spin_orbit_coupling_eV": 0.43, "spin_orbit_coupling_included": true, "bare_ionisation_energy_eV": 4.74, "bare_electron_affinity_eV": 4.16}, "film": {"formula": "SrHg", "space_group": "Pm-3m", "lattice_lengths_A": [3.949, 3.949, 3.949], "face": "(100)", "cells_in_the_ending": 1, "outer_planes_before_relaxing": "Sr, Hg at 2.0 Å", "on_the_relaxed_bare_face": "each element's outermost atom lies at a depth of 0.0 Å for Sr and 1.8 Å for Hg", "note": "The lattice lengths are the unstrained crystal's, and the bare levels the strained film's.", "bare_work_function_eV": 3.0}, "fit": "4 cells of SrHg(100) on 1 of ZnSb(100), with [001] along [010], in 62.3 Å² and 88 atoms; the film is strained by +2.5% and −2.6% in the plane and +0.2% along its normal", "values": {"electron_barrier_eV": 0.27, "hole_barrier_eV": 0.3, "work_of_separation_J_per_m2": 1.38, "shortest_distance_across_A": 3.07, "interface_dipole_eV": -1.44}, "standard_errors": {}, "definitions": {"electron_barrier_eV": "The substrate's conduction edge less the Fermi level.", "hole_barrier_eV": "The Fermi level less the substrate's valence edge.", "work_of_separation_J_per_m2": "The energy to part the interface into two relaxed slabs, with the film still strained.", "shortest_distance_across_A": "The shortest distance between an atom of the substrate and one of the film.", "interface_dipole_eV": "How far joining raises the film's levels against the substrate's, from where a common vacuum level puts them."}, "search": ["the learned potential PET-MAD, with D3's dispersion, relaxed 32 placings of 2 pairs of endings, and has a work of separation of 1.56 J/m² for this one", "ZnSb ends, before relaxing and in one cell of its face, in Sb₂, Zn₂ at 0.6 Å, Zn₂ at 1.1 Å, Sb₂ at 1.8 Å", "SrHg ends, before relaxing and in one cell of its face, in Sr, Hg at 2.0 Å"], "other_endings": ["in the same DFT with SrHg ending in Hg, Sr at 2.0 Å, which ranks 0.31 J/m² behind: electron barrier 0.43 eV, hole barrier 0.14 eV, dipole −0.67 eV and work of separation 1.08 J/m², with a bare work function of 3.92 eV for SrHg and Hg–Zn nearest across (its joined cell's furthest atom, of Hg, moved 0.68 Å; less sure, for a slab that may have changed form)"], "bonding": "shortest distance across 3.07 Å (Sr–Zn, the film's atom first); contacts within 1.17 times their covalent radii and 0.7 Å of both atoms' shortest: Sr–Zn 12.8 per nm² at 3.07–3.58 Å, Sr–Sb 16.1 per nm² at 3.20–3.69 Å", "structure": {"cell_A": [[7.692, 0.0, 0.0], [0.0, 8.097, 0.0], [0.0, 0.0, 50.4]], "symbols": "Sb Sb Zn Zn Zn Zn Sb Sb Sb Sb Zn Zn Zn Zn Sb Sb Sb Sb Zn Zn Zn Zn Sb Sb Sb Sb Zn Zn Zn Zn Sb Sb Sb Sb Zn Zn Zn Zn Sb Sb Sb Sb Zn Zn Zn Zn Sb Sb Sb Sb Zn Zn Zn Zn Sb Sb Sb Sb Zn Zn Zn Zn Sb Sb Hg Sr Hg Sr Hg Sr Hg Sr Hg Sr Hg Sr Hg Sr Hg Sr Hg Sr Hg Sr Hg Sr Hg Sr", "substrate_atoms": 64, "positions_from_the_learned_potential_A": [[4.52, 4.88, 7.53], [7.01, 0.85, 7.54], [0.89, 2.4, 8.86], [2.95, 6.44, 8.85], [6.51, 5.24, 9.19], [5.02, 1.19, 9.2], [3.3, 3.21, 9.49], [0.54, 7.26, 9.49], [4.5, 7.26, 10.93], [7.04, 3.21, 10.92], [0.8, 1.01, 11.59], [3.04, 5.05, 11.59], [6.89, 7.06, 12.04], [4.65, 3.01, 12.04], [3.21, 0.89, 12.7], [0.64, 4.93, 12.7], [4.49, 4.93, 14.03], [7.05, 0.89, 14.03], [0.81, 3.02, 14.67], [3.04, 7.07, 14.67], [6.88, 5.07, 15.15], [4.65, 1.02, 15.15], [3.21, 3.16, 15.8], [0.64, 7.21, 15.8], [4.49, 7.21, 17.13], [7.05, 3.16, 17.13], [0.81, 1.02, 17.77], [3.04, 5.07, 17.77], [6.88, 7.07, 18.25], [4.65, 3.02, 18.25], [3.21, 0.89, 18.89], [0.64, 4.93, 18.89], [4.49, 4.93, 20.23], [7.05, 0.89, 20.23], [0.81, 3.02, 20.87], [3.04, 7.07, 20.87], [6.88, 5.07, 21.35], [4.65, 1.02, 21.35], [3.21, 3.16, 21.99], [0.64, 7.21, 21.99], [4.49, 7.21, 23.32], [7.05, 3.16, 23.32], [0.81, 1.02, 23.96], [3.04, 5.07, 23.96], [6.88, 7.07, 24.45], [4.65, 3.02, 24.45], [3.21, 0.89, 25.09], [0.64, 4.93, 25.09], [4.48, 4.92, 26.43], [7.05, 0.88, 26.42], [0.8, 3.02, 27.01], [3.04, 7.06, 27.01], [6.9, 5.13, 27.52], [4.63, 1.08, 27.52], [3.14, 3.19, 28.18], [0.69, 7.23, 28.17], [4.54, 7.11, 29.44], [6.99, 3.06, 29.44], [0.89, 1.03, 30.39], [2.95, 5.09, 30.38], [7.03, 7.29, 30.53], [4.5, 3.26, 30.54], [3.46, 0.83, 31.3], [0.39, 4.88, 31.3], [7.69, 4.89, 42.87], [5.77, 6.92, 41.0], [7.69, 4.9, 39.05], [5.83, 6.92, 37.04], [7.56, 4.72, 35.06], [5.24, 6.18, 32.72], [3.84, 4.89, 42.87], [1.92, 6.92, 41.0], [3.84, 4.9, 39.05], [1.91, 6.91, 37.12], [3.8, 5.01, 35.35], [1.48, 7.14, 33.24], [7.69, 0.84, 42.87], [5.77, 2.87, 41.0], [7.69, 0.85, 39.05], [5.71, 2.88, 37.04], [0.05, 0.96, 35.35], [6.29, 2.14, 32.72], [3.84, 0.84, 42.87], [1.92, 2.87, 41.0], [3.84, 0.85, 39.05], [1.93, 2.86, 37.12], [3.98, 0.67, 35.04], [2.36, 3.09, 33.24]], "relaxed_positions_A": [[4.52, 4.88, 7.53], [7.01, 0.85, 7.54], [0.89, 2.4, 8.86], [2.95, 6.44, 8.85], [6.51, 5.24, 9.19], [5.02, 1.19, 9.2], [3.3, 3.21, 9.49], [0.54, 7.26, 9.49], [4.5, 7.26, 10.93], [7.04, 3.21, 10.92], [0.8, 1.01, 11.59], [3.04, 5.05, 11.59], [6.89, 7.06, 12.04], [4.65, 3.01, 12.04], [3.21, 0.89, 12.7], [0.64, 4.93, 12.7], [4.49, 4.93, 14.03], [7.05, 0.89, 14.03], [0.81, 3.02, 14.67], [3.04, 7.07, 14.67], [6.88, 5.07, 15.15], [4.65, 1.02, 15.15], [3.21, 3.16, 15.8], [0.64, 7.21, 15.8], [4.49, 7.21, 17.13], [7.05, 3.16, 17.13], [0.81, 1.02, 17.77], [3.04, 5.07, 17.77], [6.88, 7.07, 18.25], [4.65, 3.02, 18.25], [3.21, 0.89, 18.89], [0.64, 4.93, 18.89], [4.49, 4.93, 20.23], [7.05, 0.89, 20.23], [0.81, 3.02, 20.87], [3.04, 7.07, 20.87], [6.88, 5.07, 21.35], [4.65, 1.02, 21.35], [3.21, 3.16, 21.99], [0.64, 7.21, 21.99], [4.49, 7.21, 23.32], [7.05, 3.16, 23.32], [0.81, 1.02, 23.96], [3.04, 5.07, 23.96], [6.88, 7.07, 24.45], [4.65, 3.02, 24.45], [3.21, 0.89, 25.09], [0.64, 4.93, 25.09], [4.48, 4.92, 26.42], [7.05, 0.87, 26.42], [0.8, 3.02, 27.05], [3.05, 7.07, 27.05], [6.9, 5.12, 27.53], [4.64, 1.07, 27.53], [3.17, 3.19, 28.2], [0.67, 7.24, 28.2], [4.54, 7.12, 29.47], [6.99, 3.07, 29.46], [0.87, 1.05, 30.34], [2.97, 5.1, 30.34], [7.01, 7.34, 30.6], [4.52, 3.3, 30.61], [3.42, 0.85, 31.25], [0.43, 4.9, 31.25], [7.69, 4.88, 42.76], [5.77, 6.91, 40.89], [7.69, 4.89, 38.94], [5.82, 6.92, 36.98], [7.6, 4.76, 35.09], [5.26, 6.19, 32.85], [3.84, 4.88, 42.76], [1.92, 6.91, 40.89], [3.84, 4.89, 38.94], [1.9, 6.91, 37.09], [3.76, 5.0, 35.43], [1.47, 7.16, 33.26], [7.69, 0.83, 42.76], [5.77, 2.86, 40.89], [7.69, 0.84, 38.94], [5.72, 2.87, 36.98], [0.09, 0.95, 35.43], [6.27, 2.14, 32.85], [3.84, 0.83, 42.76], [1.92, 2.86, 40.89], [3.84, 0.84, 38.94], [1.94, 2.86, 37.09], [3.94, 0.71, 35.08], [2.37, 3.11, 33.26]], "largest_force_eV_per_A": 0.012}, "notes_on_the_results": {"warnings": ["In the joined cell, through much of the slab of SrHg, some distances between neighbours have changed by about 0.3 Å beyond any strain, so it may no longer have the structure that is named.", "The comparison with measurements had no search of the whole zone, and took every spin–orbit shift from r²SCAN, so it doesn't test how the edges of ZnSb are found here."]}, "run_times": ["structure search with the learned potential PET-MAD and D3 (88 atoms): 147 s on 16 vCPUs (Intel Xeon).", "r²SCAN+rVV10 potentials and edges of a bulk crystal in our DFT code (16 atoms): 7 s on 16 vCPUs (AMD EPYC).", "HSE06 band edges of a bulk crystal in our DFT code (16 atoms): 23 s on 16 vCPUs (AMD EPYC).", "r²SCAN+rVV10 relaxation of a slab in our DFT code, 2 runs (64 to 88 atoms): 61 to 218 s each on 16 vCPUs (AMD EPYC).", "r²SCAN+rVV10 single point of a slab in our DFT code, 2 runs (64 to 88 atoms): 81 to 310 s each on 16 vCPUs (AMD EPYC).", "r²SCAN+rVV10 relaxation of a slab in our DFT code, 3 runs (24 to 88 atoms): 45 to 747 s each on 16 vCPUs (AMD EPYC).", "r²SCAN+rVV10 single point of a slab in our DFT code, 3 runs (24 to 88 atoms): 41 to 733 s each on 16 vCPUs (AMD EPYC, Intel Xeon).", "HSE06 band edges of ZnSb, at listed points and over the zone, in our DFT code (16 atoms): 21 s on 16 vCPUs (AMD EPYC)."]}